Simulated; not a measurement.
{"material": "R-3m KPrTe₂(10-14) on I-42d MgGeAs₂(110)", "family": "junctions of semiconductors and insulators", "design": {"substrate": "MgGeAs2", "film": "KPrTe2", "fit": 1}, "method": "One abrupt interface between two stoichiometric slabs in vacuum, at 0 K, with the film strained to the substrate. Indices are on the axes of each space group's standard setting. Each crystal was relaxed beforehand in r²SCAN+rVV10 in VASP. The learned potential PET-MAD ranked its faces and endings, and with D3 chose the arrangement, and but for magnetic metals and some other magnets set the film's thinning and inner displacements and each slab's far face, which DFT holds as they are. r²SCAN+rVV10 in our DFT code (PAW, 480 eV, dipole correction) relaxed up to 6 Å on each side of the interface, and the same atoms of each slab alone, for up to three pairs of endings. The values are those of the pair with the highest work of separation less the cost of its two cuts, which is the potential's less what the bare slabs gain in DFT. Band edges are those of the unstrained bulk crystals in HSE06, plus any spin–orbit shift from r²SCAN in VASP, lined up by the atoms' potentials in each slab's middle, and followed to the interface along any field there.", "check_against_measurements": {"summary": "The valence offsets were compared with published measurements on 103 pairs, whatever face was measured, and the conduction offsets on 40, many of them derived from measured gaps. They were 0.91 and 0.93 eV off (root mean square). Half of the valence offsets were within 0.38 eV, but 19 missed by over 1 eV, and the worst by 3.9 eV. Sorted afterwards, those with a face that is said to be made neutral by a partly filled plane, or with a warning of a field, did no better than predicting no change, and those with a gap of over 6 eV were about 1.2 eV off. The work and the dipole are unchecked. About a fifth of the library was added after this comparison: most of its magnets, ordered alloys and semimetals, every crystal of over 24 atoms, and those with Pr, Nd or a noble gas.", "properties": {"valence offset": {"bar": "missed, with a mean error in a change of 0.92 eV, against a bar of 0.35 and 1.76 for predicting no change", "least_change_taken_as_resolved": "0.95 eV"}, "conduction offset": {"bar": "missed, with a mean error in a change of 0.70 eV, against a bar of 0.35 and 1.42 for predicting no change", "least_change_taken_as_resolved": "0.95 eV"}}}, "known_limit": "Our DFT code often warns that a k-mesh, which is shifted off Γ, lacks the crystal's symmetry. For 107 bulk crystals with that warning, the HSE06 gaps were within 0.1 eV of VASP's. Its effect on the slabs is untested.", "warnings": ["The 4f electrons of Pr are held in the core, as for a trivalent atom, by pslibrary's PAW files with an added f projector that was set by agreement with VASP.", "In real KPrTe₂, 4f levels can lie inside this gap, which may then be narrower, and neither code has them.", "Nothing tests how far the two crystals would react in time, or whether this interface could be grown. Other faces, endings or oxygen contents can give very different values."], "substrate": {"formula": "MgGeAs2", "space_group": "I-42d", "lattice_lengths_A": [5.944, 5.944, 11.071], "face": "(110)", "cells_in_the_ending": 1, "outer_planes_before_relaxing": "MgGeAs₂, MgGeAs₂ at 2.2 Å", "on_the_relaxed_bare_face": "each element's outermost atom lies at a depth of 0.0 Å for As, 0.8 Å for Mg and 0.9 Å for Ge", "hse06_gap_eV": 1.51, "r2scan_rvv10_gap_without_spin_orbit_coupling_eV": 1.25, "spin_orbit_coupling_included": true, "bare_ionisation_energy_eV": 5.35, "bare_electron_affinity_eV": 3.84}, "film": {"formula": "KPrTe2", "space_group": "R-3m", "lattice_lengths_A": [4.626, 4.626, 24.361], "face": "(10-14)", "cells_in_the_ending": 1, "outer_planes_before_relaxing": "KPrTe₂, KPrTe₂ at 3.5 Å", "on_the_relaxed_bare_face": "each element's outermost atom lies at a depth of 0.0 Å for Te, 0.1 Å for K and 0.4 Å for Pr", "note": "The lattice lengths are the unstrained crystal's, and the bare levels the strained film's.", "hse06_gap_eV": 1.6, "r2scan_rvv10_gap_without_spin_orbit_coupling_eV": 1.53, "spin_orbit_coupling_included": true, "bare_ionisation_energy_eV": 4.73, "bare_electron_affinity_eV": 3.13}, "fit": "3 cells of KPrTe₂(10-14) on 3 of MgGeAs₂(110), with [12-3-1] along [001], in 139.6 Å² and 216 atoms; the film is strained by +4.4% and −0.9% in the plane and −0.5% along its normal", "values": {"valence_offset_eV": -0.02, "conduction_offset_eV": 0.07, "work_of_separation_J_per_m2": 0.51, "shortest_distance_across_A": 2.65, "interface_dipole_eV": -0.63, "alignment": "between types I and II, as the two valence edges are nearly level"}, "standard_errors": {}, "definitions": {"valence_offset_eV": "The film's valence edge less the substrate's.", "conduction_offset_eV": "The film's conduction edge less the substrate's.", "work_of_separation_J_per_m2": "The energy to part the interface into two relaxed slabs, with the film still strained.", "shortest_distance_across_A": "The shortest distance between an atom of the substrate and one of the film.", "interface_dipole_eV": "How far joining raises the film's levels against the substrate's, from where a common vacuum level puts them."}, "search": ["the learned potential PET-MAD, with D3's dispersion, relaxed 32 placings, and has a work of separation of 0.53 J/m² for this one", "MgGeAs₂ ends, before relaxing and in one cell of its face, in MgGeAs₂, MgGeAs₂ at 2.2 Å", "KPrTe₂ ends, before relaxing and in one cell of its face, in KPrTe₂, KPrTe₂ at 3.5 Å", "the potential has no spin, and was given La in place of Pr"], "other_endings": [], "bonding": "shortest distance across 2.65 Å (Te–As, the film's atom first); contacts within 1.17 times their covalent radii and 0.7 Å of both atoms' shortest: Te–As 0.7 per nm² at 2.65 Å, Te–Mg 1.4 per nm² at 2.78–2.97 Å, Te–Ge 0.7 per nm² at 2.90 Å, Pr–As 2.9 per nm² at 2.97–3.30 Å, K–As 2.1 per nm² at 3.28–3.54 Å, Pr–Ge 1.4 per nm² at 3.38–3.43 Å, K–Ge 0.7 per nm² at 3.63 Å, K–Mg 0.7 per nm² at 3.77 Å", "structure": {"cell_A": [[-8.817, 6.695, 0.0], [-3.217, -13.39, 0.0], [0.0, 0.0, 57.6]], "symbols": "As Mg Ge As As Mg Ge As As Mg Ge As As Mg Ge As As Mg Ge As As Mg Ge As As Mg Ge As As Mg Ge As As Mg Ge As As Mg Ge As As Mg Ge As As Mg Ge As As Mg Ge As As Mg Ge As As Mg Ge As As Mg Ge As As Mg Ge As As Mg Ge As As Mg Ge As As Mg Ge As As Mg Ge As As Mg Ge As As Mg Ge As As Mg Ge As As Mg Ge As As Mg Ge As As Mg Ge As As Mg Ge As As Mg Ge As As Mg Ge As As Mg Ge As As Mg Ge As As Mg Ge As Te K Pr Te Te K Pr Te Te K Pr Te Te K Pr Te Te K Pr Te Te K Pr Te Te K Pr Te Te K Pr Te Te K Pr Te Te K Pr Te Te K Pr Te Te K Pr Te Te K Pr Te Te K Pr Te Te K Pr Te Te K Pr Te Te K Pr Te Te K Pr Te Te K Pr Te Te K Pr Te Te K Pr Te", "substrate_atoms": 132, "positions_from_the_learned_potential_A": [[-2.62, -6.06, 6.56], [-2.27, -3.61, 7.33], [-6.46, -0.16, 7.43], [-8.68, 4.19, 6.93], [-8.01, 0.88, 8.94], [-3.53, 0.01, 8.96], [-6.0, -3.38, 9.05], [-3.7, -2.58, 9.22], [-9.02, 4.09, 11.07], [-6.96, -0.01, 11.19], [-2.52, -3.34, 11.2], [-2.63, -5.78, 11.26], [-3.58, -2.43, 13.18], [-6.02, -3.35, 13.29], [-3.48, -0.0, 13.29], [-8.12, 0.75, 13.39], [-2.77, -5.94, 15.28], [-2.54, -3.35, 15.39], [-6.95, -0.0, 15.39], [-8.92, 4.27, 15.49], [-7.99, 0.92, 17.39], [-3.48, -0.0, 17.49], [-6.02, -3.35, 17.49], [-3.71, -2.59, 17.59], [-9.05, 4.1, 19.49], [-6.95, -0.0, 19.59], [-2.54, -3.35, 19.59], [-2.65, -5.78, 19.69], [-3.58, -2.43, 21.59], [-6.02, -3.35, 21.69], [-3.48, -0.0, 21.69], [-8.12, 0.75, 21.8], [-2.81, -5.86, 23.63], [-2.67, -3.24, 23.94], [-6.89, -0.08, 23.73], [-9.02, 4.26, 23.86], [-7.85, 0.86, 25.72], [-3.66, 0.05, 26.2], [-5.9, -3.35, 25.97], [-3.58, -2.57, 26.39], [-8.65, 3.79, 27.94], [-4.88, -6.7, 28.02], [-2.11, -3.77, 28.05], [-2.29, -6.14, 28.03], [-4.48, 0.64, 6.56], [-4.13, 3.09, 7.33], [-11.55, -6.85, 7.43], [-4.95, -9.2, 6.93], [-4.28, -12.51, 8.94], [-8.61, -6.69, 8.96], [-7.86, 3.31, 9.05], [-5.56, 4.11, 9.22], [-5.29, -9.3, 11.07], [-0.01, -0.01, 11.19], [-7.6, -10.04, 11.2], [-4.5, 0.91, 11.26], [-8.66, -9.12, 13.18], [-7.88, 3.35, 13.29], [-8.56, -6.7, 13.29], [-1.16, 0.75, 13.39], [-4.64, 0.75, 15.28], [-4.41, 3.35, 15.39], [-8.82, 6.7, 15.39], [-5.19, -9.12, 15.49], [-4.26, -12.47, 17.39], [-8.56, -6.7, 17.49], [-7.88, 3.35, 17.49], [-5.57, 4.1, 17.59], [-5.32, -9.29, 19.49], [-8.82, 6.7, 19.59], [-4.41, 3.35, 19.59], [-4.51, 0.92, 19.69], [-8.66, -9.12, 21.59], [-7.88, 3.35, 21.69], [-8.56, -6.7, 21.69], [-1.16, 0.75, 21.8], [-4.58, 0.67, 23.76], [-4.38, 3.29, 23.75], [-0.05, 0.01, 23.8], [-5.19, -9.13, 23.89], [-4.38, -12.5, 25.83], [-8.48, -6.61, 25.91], [-7.8, 3.29, 25.72], [-5.59, 4.2, 25.85], [-5.52, -9.36, 27.9], [-7.51, -0.23, 28.1], [-4.77, 3.6, 28.04], [-5.1, 1.11, 28.23], [-9.57, -6.06, 6.56], [-9.22, -3.61, 7.33], [-4.6, -6.85, 7.43], [-6.81, -2.51, 6.93], [-6.15, -5.82, 8.94], [-1.66, -6.69, 8.96], [-4.13, -10.08, 9.05], [-10.65, -2.58, 9.22], [-7.15, -2.61, 11.07], [-5.09, -6.7, 11.19], [-9.47, -3.34, 11.2], [-9.58, -5.78, 11.26], [-10.53, -2.43, 13.18], [-4.15, -10.04, 13.29], [-10.43, -0.0, 13.29], [-6.25, -5.94, 13.39], [-9.72, -5.94, 15.28], [-9.49, -3.35, 15.39], [-5.08, -6.7, 15.39], [-7.06, -2.43, 15.49], [-6.12, -5.78, 17.39], [-10.43, -0.0, 17.49], [-4.15, -10.04, 17.49], [-10.66, -2.59, 17.59], [-7.18, -2.59, 19.49], [-5.08, -6.7, 19.59], [-9.49, -3.35, 19.59], [-9.6, -5.78, 19.69], [-10.53, -2.43, 21.59], [-4.15, -10.04, 21.69], [-10.43, -0.0, 21.69], [-6.25, -5.94, 21.8], [-9.75, -5.93, 23.7], [-9.5, -3.34, 23.79], [-5.08, -6.71, 23.81], [-7.0, -2.5, 23.94], [-6.02, -5.78, 25.84], [-10.33, 0.04, 25.68], [-4.25, -10.05, 25.94], [-10.76, -2.54, 25.98], [-7.21, -2.81, 27.94], [-11.45, -7.11, 27.2], [-9.29, -3.83, 27.3], [-9.49, -5.9, 28.28], [-7.33, -2.25, 51.04], [-6.63, 1.34, 50.91], [-0.28, -0.77, 50.67], [-1.17, -3.91, 50.78], [-4.21, -3.17, 47.55], [-7.52, -1.83, 47.55], [-1.09, -4.08, 47.55], [-6.81, 1.74, 47.43], [-1.06, -4.13, 44.3], [-0.37, -0.57, 44.17], [-6.79, 1.66, 44.18], [-7.71, -1.47, 44.05], [-1.98, -7.27, 40.97], [-1.29, -3.71, 40.84], [-7.71, -1.48, 40.84], [-0.6, -0.15, 40.72], [-7.7, -1.48, 37.63], [-7.01, 2.08, 37.51], [-0.6, -0.15, 37.51], [-1.52, -3.29, 37.39], [-4.62, -2.48, 34.23], [-7.87, -1.07, 34.21], [-1.49, -3.28, 34.13], [-7.22, 2.49, 33.91], [-1.6, -3.28, 30.84], [-0.47, 0.31, 30.74], [-7.01, 2.65, 30.49], [-7.95, -0.44, 30.86], [-11.34, -4.48, 51.04], [-1.83, -7.59, 50.91], [-4.29, -3.0, 50.67], [-5.18, -6.15, 50.78], [-8.22, -5.4, 47.55], [-2.72, -10.76, 47.55], [-5.1, -6.31, 47.55], [-2.0, -7.19, 47.43], [-5.07, -6.36, 44.3], [-4.38, -2.8, 44.17], [-1.98, -7.27, 44.18], [-2.9, -10.4, 44.05], [-5.99, -9.5, 40.97], [-5.3, -5.94, 40.84], [-2.9, -10.41, 40.84], [-4.62, -2.38, 40.72], [-2.89, -10.4, 37.63], [-2.21, -6.85, 37.51], [-4.61, -2.39, 37.51], [-5.53, -5.52, 37.39], [-8.55, -4.68, 34.31], [-3.04, -10.02, 34.23], [-5.49, -5.62, 34.15], [-2.37, -6.39, 34.16], [-5.42, -5.82, 30.79], [-4.91, -2.23, 30.54], [-2.25, -6.62, 30.97], [-3.06, -9.61, 30.88], [-3.32, -0.02, 51.04], [-5.84, -9.82, 50.91], [-8.3, -5.23, 50.67], [-9.19, -8.38, 50.78], [-9.02, 5.75, 47.55], [-3.51, 0.4, 47.55], [-9.11, -8.54, 47.55], [-6.01, -9.42, 47.43], [-9.08, -8.59, 44.3], [-8.39, -5.04, 44.17], [-6.0, -9.5, 44.18], [-3.7, 0.76, 44.05], [-6.78, 1.66, 40.97], [-9.31, -8.17, 40.84], [-3.7, 0.75, 40.84], [-8.63, -4.61, 40.72], [-3.69, 0.75, 37.63], [-6.22, -9.08, 37.51], [-8.62, -4.62, 37.51], [-9.54, -7.75, 37.39], [-0.57, -0.2, 34.27], [-3.93, 1.06, 34.17], [-9.47, -7.85, 34.18], [-6.35, -8.76, 34.06], [-9.32, -7.82, 31.11], [-8.58, -4.2, 30.89], [-6.2, -8.97, 30.77], [-3.97, 1.22, 30.62]], "relaxed_positions_A": [[-2.62, -6.06, 6.56], [-2.27, -3.61, 7.33], [-6.46, -0.16, 7.43], [-8.68, 4.19, 6.93], [-8.01, 0.88, 8.94], [-3.53, 0.01, 8.96], [-6.0, -3.38, 9.05], [-3.7, -2.58, 9.22], [-9.02, 4.09, 11.07], [-6.96, -0.01, 11.19], [-2.52, -3.34, 11.2], [-2.63, -5.78, 11.26], [-3.58, -2.43, 13.18], [-6.02, -3.35, 13.29], [-3.48, 0.0, 13.29], [-8.12, 0.75, 13.39], [-2.77, -5.94, 15.28], [-2.54, -3.35, 15.39], [-6.95, 0.0, 15.39], [-8.92, 4.27, 15.49], [-7.99, 0.92, 17.39], [-3.48, 0.0, 17.49], [-6.02, -3.35, 17.49], [-3.71, -2.59, 17.59], [-9.05, 4.1, 19.49], [-6.95, 0.0, 19.59], [-2.54, -3.35, 19.59], [-2.65, -5.78, 19.69], [-3.58, -2.43, 21.59], [-6.02, -3.35, 21.69], [-3.48, 0.0, 21.69], [-8.12, 0.75, 21.8], [-2.8, -5.87, 23.64], [-2.67, -3.25, 23.93], [-6.9, -0.08, 23.74], [-9.03, 4.26, 23.85], [-7.85, 0.89, 25.73], [-3.67, 0.08, 26.2], [-5.89, -3.36, 25.98], [-3.58, -2.55, 26.37], [-8.67, 3.8, 27.94], [-4.87, -6.72, 28.02], [-2.13, -3.77, 28.04], [-2.3, -6.12, 28.05], [-4.48, 0.64, 6.56], [-4.13, 3.09, 7.33], [-11.55, -6.85, 7.43], [-4.95, -9.2, 6.93], [-4.28, -12.51, 8.94], [-8.61, -6.69, 8.96], [-7.86, 3.31, 9.05], [-5.56, 4.11, 9.22], [-5.29, -9.3, 11.07], [-0.01, -0.01, 11.19], [-7.6, -10.04, 11.2], [-4.5, 0.91, 11.26], [-8.66, -9.12, 13.18], [-7.88, 3.35, 13.29], [-8.56, -6.7, 13.29], [-1.16, 0.75, 13.39], [-4.64, 0.75, 15.28], [-4.41, 3.35, 15.39], [-8.82, 6.7, 15.39], [-5.19, -9.12, 15.49], [-4.26, -12.47, 17.39], [-8.56, -6.7, 17.49], [-7.88, 3.35, 17.49], [-5.57, 4.1, 17.59], [-5.32, -9.29, 19.49], [-8.82, 6.7, 19.59], [-4.41, 3.35, 19.59], [-4.51, 0.92, 19.69], [-8.66, -9.12, 21.59], [-7.88, 3.35, 21.69], [-8.56, -6.7, 21.69], [-1.16, 0.75, 21.8], [-4.59, 0.68, 23.75], [-4.37, 3.3, 23.75], [-0.06, 0.0, 23.8], [-5.17, -9.15, 23.9], [-4.37, -12.5, 25.84], [-8.46, -6.59, 25.84], [-7.82, 3.32, 25.72], [-5.6, 4.22, 25.81], [-5.55, -9.36, 27.91], [-7.53, -0.22, 28.11], [-4.79, 3.62, 28.02], [-5.14, 1.14, 28.22], [-9.57, -6.06, 6.56], [-9.22, -3.61, 7.33], [-4.6, -6.85, 7.43], [-6.81, -2.51, 6.93], [-6.15, -5.82, 8.94], [-1.66, -6.69, 8.96], [-4.13, -10.08, 9.05], [-10.65, -2.58, 9.22], [-7.15, -2.61, 11.07], [-5.09, -6.7, 11.19], [-9.47, -3.34, 11.2], [-9.58, -5.78, 11.26], [-10.53, -2.43, 13.18], [-4.15, -10.04, 13.29], [-10.43, 0.0, 13.29], [-6.25, -5.94, 13.39], [-9.72, -5.94, 15.28], [-9.49, -3.35, 15.39], [-5.08, -6.7, 15.39], [-7.06, -2.43, 15.49], [-6.12, -5.78, 17.39], [-10.43, 0.0, 17.49], [-4.15, -10.04, 17.49], [-10.66, -2.59, 17.59], [-7.18, -2.59, 19.49], [-5.08, -6.7, 19.59], [-9.49, -3.35, 19.59], [-9.6, -5.78, 19.69], [-10.53, -2.43, 21.59], [-4.15, -10.04, 21.69], [-10.43, 0.0, 21.69], [-6.25, -5.94, 21.8], [-9.77, -5.91, 23.68], [-9.48, -3.32, 23.8], [-5.07, -6.72, 23.8], [-6.98, -2.49, 23.94], [-6.0, -5.79, 25.84], [-10.32, 0.03, 25.7], [-4.23, -10.05, 25.96], [-10.75, -2.54, 26.01], [-7.19, -2.81, 27.93], [-11.44, -7.09, 27.24], [-9.28, -3.85, 27.32], [-9.38, -5.96, 28.25], [-7.29, -2.35, 50.98], [-6.6, 1.24, 50.85], [-0.24, -0.87, 50.61], [-1.13, -4.02, 50.71], [-4.17, -3.27, 47.49], [-7.49, -1.93, 47.48], [-1.06, -4.18, 47.48], [-6.77, 1.64, 47.36], [-1.02, -4.23, 44.23], [-0.34, -0.68, 44.11], [-6.76, 1.56, 44.11], [-7.68, -1.58, 43.99], [-1.94, -7.37, 40.9], [-1.25, -3.81, 40.78], [-7.67, -1.58, 40.78], [-0.57, -0.25, 40.66], [-7.66, -1.58, 37.57], [-6.98, 1.98, 37.45], [-0.57, -0.26, 37.45], [-1.49, -3.39, 37.32], [-4.62, -2.54, 34.2], [-7.88, -1.1, 34.17], [-1.49, -3.33, 34.13], [-7.25, 2.49, 33.81], [-1.61, -3.28, 30.84], [-0.53, 0.32, 30.77], [-7.03, 2.69, 30.45], [-7.98, -0.39, 30.85], [-11.3, -4.58, 50.98], [-1.79, -7.69, 50.85], [-4.25, -3.11, 50.61], [-5.15, -6.25, 50.71], [-8.19, -5.51, 47.49], [-2.68, -10.86, 47.48], [-5.07, -6.41, 47.48], [-1.97, -7.29, 47.36], [-5.04, -6.46, 44.23], [-4.35, -2.91, 44.11], [-1.95, -7.37, 44.11], [-2.87, -10.5, 43.99], [-5.95, -9.6, 40.9], [-5.27, -6.04, 40.78], [-2.87, -10.51, 40.78], [-4.58, -2.48, 40.66], [-2.86, -10.51, 37.57], [-2.17, -6.95, 37.45], [-4.58, -2.49, 37.45], [-5.5, -5.62, 37.32], [-8.55, -4.74, 34.27], [-3.05, -10.06, 34.18], [-5.49, -5.66, 34.12], [-2.38, -6.4, 34.13], [-5.44, -5.78, 30.79], [-4.92, -2.2, 30.57], [-2.28, -6.62, 30.98], [-3.1, -9.57, 30.84], [-3.28, -0.12, 50.98], [-5.8, -9.92, 50.85], [-8.27, -5.34, 50.61], [-9.16, -8.48, 50.71], [-8.98, 5.65, 47.49], [-3.48, 0.3, 47.48], [-9.08, -8.65, 47.48], [-5.98, -9.52, 47.36], [-9.05, -8.69, 44.23], [-8.36, -5.14, 44.11], [-5.96, -9.6, 44.11], [-3.66, 0.66, 43.99], [-6.75, 1.56, 40.9], [-9.28, -8.28, 40.78], [-3.66, 0.65, 40.78], [-8.59, -4.71, 40.66], [-3.65, 0.65, 37.57], [-6.18, -9.18, 37.45], [-8.59, -4.72, 37.45], [-9.51, -7.85, 37.32], [-0.58, -0.24, 34.25], [-3.95, 1.03, 34.12], [-9.49, -7.88, 34.15], [-6.37, -8.79, 34.0], [-9.35, -7.77, 31.08], [-8.62, -4.15, 30.88], [-6.26, -8.89, 30.77], [-4.01, 1.3, 30.62]], "largest_force_eV_per_A": 0.022}, "run_times": ["structure search with the learned potential PET-MAD and D3 (216 atoms): 547 s on 16 vCPUs (AMD EPYC).", "r²SCAN+rVV10 potentials and edges of a bulk crystal in our DFT code, 2 runs (4 to 8 atoms): 6 to 7 s each on 16 vCPUs (AMD EPYC, Intel Xeon).", "HSE06 band edges of a bulk crystal in our DFT code (8 atoms): 21 s on 16 vCPUs (AMD EPYC).", "HSE06 band edges of a bulk crystal in our DFT code (4 atoms): 36 s on 16 vCPUs (AMD EPYC).", "r²SCAN+rVV10 relaxation of a slab in our DFT code, 3 runs (84 to 216 atoms): 170 to 2,076 s each on 16 vCPUs (AMD EPYC).", "r²SCAN+rVV10 single point of a slab in our DFT code, 3 runs (84 to 216 atoms): 88 to 339 s each on 16 vCPUs (AMD EPYC, Intel Xeon)."]}